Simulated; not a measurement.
{"series": "Interstitials diffusing along the coincidence interface of Si-terminated CoSi2(111) with N-terminated wurtzite AlN(000-1)", "what_changes": "the moving element", "about": "These values are gathered from the members' own records, and the series may have further members that aren't given here. A pair of members is compared in the methods that have both. The methods disagree on it if two put it in opposite orders, each by more than any stated margin, and it's otherwise too close to tell if one is within that margin. Signs are counted likewise. A percentage is null where the mean size is within the margin. Agreement between methods doesn't show that they're right.", "quantities": [{"quantity": "migration barrier in the easiest direction, in eV", "methods_and_checks": ["r²SCAN forms and saddles in the DFT code, from a learned potential's search, with the other methods as single points on those structures, scaled to their own lattices. They're at 0 K, with one defect in a small periodic cell. Each migration barrier counts from the lowest state in its own cell, so an interface that binds the mover can have a higher one than the crystal and still carry more. A migration barrier leaves out the cost of forming the defect. Antisites weren't sought beside a guest, while one of the host's own defects stands for any small group that was found with that atom less or more. Guests weren't tried inside the liner or cap. This sort missed its lab check, of activation energies along wires' interfaces. Differences between liners or caps were off by 0.39 eV, or 128% of their measured size. Real liners and caps are often amorphous, and ours are crystals. "], "members": [{"member": "H as an interstitial", "note": "For H as an interstitial, at the interface: its lowest form also has Si of the clean cell over 0.7 Å from any site, as when the guest pushes an atom aside or takes its place, or the other material flexes. Its routes don't pass that form, so its barriers assume equilibrium between the forms, and leaving it may take more.", "r²SCAN": 1.21, "PBEsol": 1.19, "RPBE": 1.28}, {"member": "C as an interstitial", "note": "In the perfect crystal its lowest form is C on Co and what that has displaced, which in r²SCAN is 0.90 eV under the lowest listed one with no antisite. For C as an interstitial, at the interface: its lowest form also has Co and Si of the clean cell over 0.7 Å from any site, as when the guest pushes an atom aside or takes its place, or the other material flexes. For C as an interstitial, at the interface: the final single point at its highest point along [-101] is magnetic, which lowers it by 0.05 eV in r²SCAN, and it wasn't relaxed in that state.", "r²SCAN": 2.27, "PBEsol": 2.15, "RPBE": 2.14}, {"member": "N as an interstitial", "note": "For N as an interstitial, at the interface: its lowest form also has Co of the clean cell over 0.7 Å from any site, as when the guest pushes an atom aside or takes its place, or the other material flexes. For N as an interstitial, at the interface: the final single point at its highest point along [-101] is magnetic, which lowers it by 0.10 eV in r²SCAN, and it wasn't relaxed in that state.", "r²SCAN": 2.23, "PBEsol": 2.18, "RPBE": 1.92}, {"member": "O as an interstitial", "note": "For O as an interstitial, at the interface: the host can rebuild around it into a structure that is 0.40 eV lower in r²SCAN, at the relaxations' settings. That was set aside, so its forms here are only metastable, and a route through rebuilt ones might have a lower top. For O as an interstitial, at the interface: its lowest form also has Co of the clean cell over 0.7 Å from any site, as when the guest pushes an atom aside or takes its place, or the other material flexes. For O as an interstitial, at the interface: the final single point at its lowest form is magnetic, which lowers it by 0.10 eV in r²SCAN, and it wasn't relaxed in that state.", "r²SCAN": 1.93, "PBEsol": 1.92, "RPBE": 1.83}, {"member": "the Si interstitial", "note": "In the perfect crystal its lowest form is Si on Co and what that has displaced, which in r²SCAN is 0.97 eV under the lowest listed one with no antisite.", "r²SCAN": 1.47, "PBEsol": 1.55, "RPBE": 1.38}, {"member": "the Co interstitial", "r²SCAN": 1.73, "PBEsol": 1.82, "RPBE": 1.4}], "agreement": {"margin": 0.05, "all methods": {"on_each_member's_sign": {"agree": 6, "disagree": 0}, "on_each_pair's_order": {"agree": 13, "disagree": 0, "too_close_to_tell": 2}}, "PBEsol against r²SCAN": {"on_each_member's_sign": {"agree": 6, "disagree": 0}, "on_each_pair's_order": {"agree": 14, "disagree": 0, "too_close_to_tell": 1}, "mean_difference": -0.005, "mean_absolute_difference_as_percent_of_the_mean_size": 3.4, "mean_absolute_difference_in_changes_between_members_as_percent_of_their_mean_size": 18.6}, "RPBE against r²SCAN": {"on_each_member's_sign": {"agree": 6, "disagree": 0}, "on_each_pair's_order": {"agree": 13, "disagree": 0, "too_close_to_tell": 2}, "mean_difference": -0.148, "mean_absolute_difference_as_percent_of_the_mean_size": 9.5, "mean_absolute_difference_in_changes_between_members_as_percent_of_their_mean_size": 34.6}}}, {"quantity": "segregation energy of the lowest state, in eV (negative where it's bound)", "methods_and_checks": [{"for": ["H as an interstitial", "C as an interstitial", "O as an interstitial", "the Co interstitial"], "about": "r²SCAN forms and saddles in the DFT code, from a learned potential's search, with the other methods as single points on those structures, scaled to their own lattices. They're at 0 K, with one defect in a small periodic cell. Each migration barrier counts from the lowest state in its own cell, so an interface that binds the mover can have a higher one than the crystal and still carry more. A migration barrier leaves out the cost of forming the defect. Antisites weren't sought beside a guest, while one of the host's own defects stands for any small group that was found with that atom less or more. Guests weren't tried inside the liner or cap. This sort missed its lab check, of activation energies along wires' interfaces. Differences between liners or caps were off by 0.39 eV, or 128% of their measured size. Real liners and caps are often amorphous, and ours are crystals. "}, {"for": ["the Si interstitial"], "about": "r²SCAN forms and saddles in the DFT code, from a learned potential's search, with the other methods as single points on those structures, scaled to their own lattices. They're at 0 K, with one defect in a small periodic cell. Each migration barrier counts from the lowest state in its own cell, so an interface that binds the mover can have a higher one than the crystal and still carry more. A migration barrier leaves out the cost of forming the defect. Antisites weren't sought beside a guest, while one of the host's own defects stands for any small group that was found with that atom less or more. Guests weren't tried inside the liner or cap. This sort missed its lab check, of activation energies along wires' interfaces. Differences between liners or caps were off by 0.39 eV, or 128% of their measured size. Real liners and caps are often amorphous, and ours are crystals. The perfect crystal's energy, from which a segregation energy counts, is corrected to a cell of 324 sites, by r²SCAN's change there, in every method. "}], "members": [{"member": "H as an interstitial", "note": "For H as an interstitial, at the interface: its lowest form also has Si of the clean cell over 0.7 Å from any site, as when the guest pushes an atom aside or takes its place, or the other material flexes. Its routes don't pass that form, so its barriers assume equilibrium between the forms, and leaving it may take more.", "r²SCAN": -1.24, "PBEsol": -1.05, "RPBE": -1.29}, {"member": "C as an interstitial", "note": "In the perfect crystal its lowest form is C on Co and what that has displaced, which in r²SCAN is 0.90 eV under the lowest listed one with no antisite. For C as an interstitial, at the interface: its lowest form also has Co and Si of the clean cell over 0.7 Å from any site, as when the guest pushes an atom aside or takes its place, or the other material flexes. For C as an interstitial, at the interface: the final single point at its highest point along [-101] is magnetic, which lowers it by 0.05 eV in r²SCAN, and it wasn't relaxed in that state. For C as an interstitial, in the perfect crystal: its lowest form has an atom on another element's site, and might come apart. Such forms weren't sought systematically, so other cells may have one that was missed. In r²SCAN, at the relaxations' settings, it lies 0.82 eV under the lowest relaxed form with none, from which its barriers would be that much lower. Its routes don't pass that form, so its barriers assume equilibrium between the forms, and leaving it may take more. For C as an interstitial, in the perfect crystal: its lowest form also has Co of the clean cell over 0.7 Å from any site, as when the guest pushes an atom aside or takes its place.", "r²SCAN": -1.97, "PBEsol": -1.6, "RPBE": -1.98}, {"member": "O as an interstitial", "note": "For O as an interstitial, at the interface: the host can rebuild around it into a structure that is 0.40 eV lower in r²SCAN, at the relaxations' settings. That was set aside, so its forms here are only metastable, and a route through rebuilt ones might have a lower top. For O as an interstitial, at the interface: its lowest form also has Co of the clean cell over 0.7 Å from any site, as when the guest pushes an atom aside or takes its place, or the other material flexes. For O as an interstitial, at the interface: the final single point at its lowest form is magnetic, which lowers it by 0.10 eV in r²SCAN, and it wasn't relaxed in that state.", "r²SCAN": -2.16, "PBEsol": -1.98, "RPBE": -1.98}, {"member": "the Si interstitial", "note": "In the perfect crystal its lowest form is Si on Co and what that has displaced, which in r²SCAN is 0.97 eV under the lowest listed one with no antisite. For the Si interstitial, in the perfect crystal: its lowest form has an atom on another element's site, and might come apart.", "r²SCAN": -1.6, "PBEsol": -1.4, "RPBE": -1.66}, {"member": "the Co interstitial", "r²SCAN": 0.2, "PBEsol": 0.16, "RPBE": 0.14}], "agreement": {"margin": 0.05, "all methods": {"on_each_member's_sign": {"agree": 5, "disagree": 0}, "on_each_pair's_order": {"agree": 9, "disagree": 0, "too_close_to_tell": 1}}, "PBEsol against r²SCAN": {"on_each_member's_sign": {"agree": 5, "disagree": 0}, "on_each_pair's_order": {"agree": 10, "disagree": 0}, "mean_difference": 0.18, "mean_absolute_difference_as_percent_of_the_mean_size": 13.7, "mean_absolute_difference_in_changes_between_members_as_percent_of_their_mean_size": 15.4}, "RPBE against r²SCAN": {"on_each_member's_sign": {"agree": 5, "disagree": 0}, "on_each_pair's_order": {"agree": 9, "disagree": 0, "too_close_to_tell": 1}, "mean_difference": 0.0, "mean_absolute_difference_as_percent_of_the_mean_size": 5.0, "mean_absolute_difference_in_changes_between_members_as_percent_of_their_mean_size": 9.7}}}, {"quantity": "migration barrier in the easiest direction less the perfect crystal's, in eV", "methods_and_checks": ["r²SCAN forms and saddles in the DFT code, from a learned potential's search, with the other methods as single points on those structures, scaled to their own lattices. They're at 0 K, with one defect in a small periodic cell. Each migration barrier counts from the lowest state in its own cell, so an interface that binds the mover can have a higher one than the crystal and still carry more. A migration barrier leaves out the cost of forming the defect. Antisites weren't sought beside a guest, while one of the host's own defects stands for any small group that was found with that atom less or more. Guests weren't tried inside the liner or cap. This sort missed its lab check, of activation energies along wires' interfaces. Differences between liners or caps were off by 0.39 eV, or 128% of their measured size. Real liners and caps are often amorphous, and ours are crystals. "], "members": [{"member": "H as an interstitial", "note": "For H as an interstitial, at the interface: its lowest form also has Si of the clean cell over 0.7 Å from any site, as when the guest pushes an atom aside or takes its place, or the other material flexes. Its routes don't pass that form, so its barriers assume equilibrium between the forms, and leaving it may take more.", "r²SCAN": 1.01, "PBEsol": 0.88, "RPBE": 1.07}, {"member": "C as an interstitial", "note": "In the perfect crystal its lowest form is C on Co and what that has displaced, which in r²SCAN is 0.90 eV under the lowest listed one with no antisite. For C as an interstitial, at the interface: its lowest form also has Co and Si of the clean cell over 0.7 Å from any site, as when the guest pushes an atom aside or takes its place, or the other material flexes. For C as an interstitial, at the interface: the final single point at its highest point along [-101] is magnetic, which lowers it by 0.05 eV in r²SCAN, and it wasn't relaxed in that state. For C as an interstitial, in the perfect crystal: its lowest form has an atom on another element's site, and might come apart. Such forms weren't sought systematically, so other cells may have one that was missed. In r²SCAN, at the relaxations' settings, it lies 0.82 eV under the lowest relaxed form with none, from which its barriers would be that much lower. Its routes don't pass that form, so its barriers assume equilibrium between the forms, and leaving it may take more. For C as an interstitial, in the perfect crystal: its lowest form also has Co of the clean cell over 0.7 Å from any site, as when the guest pushes an atom aside or takes its place.", "r²SCAN": 0.76, "PBEsol": 0.61, "RPBE": 0.96}, {"member": "O as an interstitial", "note": "For O as an interstitial, at the interface: the host can rebuild around it into a structure that is 0.40 eV lower in r²SCAN, at the relaxations' settings. That was set aside, so its forms here are only metastable, and a route through rebuilt ones might have a lower top. For O as an interstitial, at the interface: its lowest form also has Co of the clean cell over 0.7 Å from any site, as when the guest pushes an atom aside or takes its place, or the other material flexes. For O as an interstitial, at the interface: the final single point at its lowest form is magnetic, which lowers it by 0.10 eV in r²SCAN, and it wasn't relaxed in that state.", "r²SCAN": 0.78, "PBEsol": 1.03, "RPBE": 0.95}, {"member": "the Si interstitial", "note": "In the perfect crystal its lowest form is Si on Co and what that has displaced, which in r²SCAN is 0.97 eV under the lowest listed one with no antisite. For the Si interstitial, in the perfect crystal: its lowest form has an atom on another element's site, and might come apart.", "r²SCAN": -1.56, "PBEsol": -1.24, "RPBE": -1.23}, {"member": "the Co interstitial", "r²SCAN": -0.96, "PBEsol": -0.76, "RPBE": -0.93}], "agreement": {"margin": 0.05, "all methods": {"on_each_member's_sign": {"agree": 5, "disagree": 0}, "on_each_pair's_order": {"agree": 8, "disagree": 1, "too_close_to_tell": 1}}, "PBEsol against r²SCAN": {"on_each_member's_sign": {"agree": 5, "disagree": 0}, "on_each_pair's_order": {"agree": 8, "disagree": 1, "too_close_to_tell": 1}, "mean_difference": 0.098, "mean_absolute_difference_as_percent_of_the_mean_size": 20.7, "mean_absolute_difference_in_changes_between_members_as_percent_of_their_mean_size": 19.2}, "RPBE against r²SCAN": {"on_each_member's_sign": {"agree": 5, "disagree": 0}, "on_each_pair's_order": {"agree": 9, "disagree": 0, "too_close_to_tell": 1}, "mean_difference": 0.158, "mean_absolute_difference_as_percent_of_the_mean_size": 15.6, "mean_absolute_difference_in_changes_between_members_as_percent_of_their_mean_size": 10.8}}}, {"quantity": "activation energy of that mover's dilute flux in the easiest direction less the perfect crystal's, in eV (with the segregation energy counted)", "methods_and_checks": [{"for": ["H as an interstitial", "C as an interstitial", "O as an interstitial", "the Co interstitial"], "about": "r²SCAN forms and saddles in the DFT code, from a learned potential's search, with the other methods as single points on those structures, scaled to their own lattices. They're at 0 K, with one defect in a small periodic cell. Each migration barrier counts from the lowest state in its own cell, so an interface that binds the mover can have a higher one than the crystal and still carry more. A migration barrier leaves out the cost of forming the defect. Antisites weren't sought beside a guest, while one of the host's own defects stands for any small group that was found with that atom less or more. Guests weren't tried inside the liner or cap. This sort missed its lab check, of activation energies along wires' interfaces. Differences between liners or caps were off by 0.39 eV, or 128% of their measured size. Real liners and caps are often amorphous, and ours are crystals. "}, {"for": ["the Si interstitial"], "about": "r²SCAN forms and saddles in the DFT code, from a learned potential's search, with the other methods as single points on those structures, scaled to their own lattices. They're at 0 K, with one defect in a small periodic cell. Each migration barrier counts from the lowest state in its own cell, so an interface that binds the mover can have a higher one than the crystal and still carry more. A migration barrier leaves out the cost of forming the defect. Antisites weren't sought beside a guest, while one of the host's own defects stands for any small group that was found with that atom less or more. Guests weren't tried inside the liner or cap. This sort missed its lab check, of activation energies along wires' interfaces. Differences between liners or caps were off by 0.39 eV, or 128% of their measured size. Real liners and caps are often amorphous, and ours are crystals. The perfect crystal's energy, from which a segregation energy counts, is corrected to a cell of 324 sites, by r²SCAN's change there, in every method. "}], "members": [{"member": "H as an interstitial", "note": "For H as an interstitial, at the interface: its lowest form also has Si of the clean cell over 0.7 Å from any site, as when the guest pushes an atom aside or takes its place, or the other material flexes. Its routes don't pass that form, so its barriers assume equilibrium between the forms, and leaving it may take more.", "r²SCAN": -0.23, "PBEsol": -0.17, "RPBE": -0.22}, {"member": "C as an interstitial", "note": "In the perfect crystal its lowest form is C on Co and what that has displaced, which in r²SCAN is 0.90 eV under the lowest listed one with no antisite. For C as an interstitial, at the interface: its lowest form also has Co and Si of the clean cell over 0.7 Å from any site, as when the guest pushes an atom aside or takes its place, or the other material flexes. For C as an interstitial, at the interface: the final single point at its highest point along [-101] is magnetic, which lowers it by 0.05 eV in r²SCAN, and it wasn't relaxed in that state. For C as an interstitial, in the perfect crystal: its lowest form has an atom on another element's site, and might come apart. Such forms weren't sought systematically, so other cells may have one that was missed. In r²SCAN, at the relaxations' settings, it lies 0.82 eV under the lowest relaxed form with none, from which its barriers would be that much lower. Its routes don't pass that form, so its barriers assume equilibrium between the forms, and leaving it may take more. For C as an interstitial, in the perfect crystal: its lowest form also has Co of the clean cell over 0.7 Å from any site, as when the guest pushes an atom aside or takes its place.", "r²SCAN": -1.21, "PBEsol": -0.99, "RPBE": -1.02}, {"member": "O as an interstitial", "note": "For O as an interstitial, at the interface: the host can rebuild around it into a structure that is 0.40 eV lower in r²SCAN, at the relaxations' settings. That was set aside, so its forms here are only metastable, and a route through rebuilt ones might have a lower top. For O as an interstitial, at the interface: its lowest form also has Co of the clean cell over 0.7 Å from any site, as when the guest pushes an atom aside or takes its place, or the other material flexes. For O as an interstitial, at the interface: the final single point at its lowest form is magnetic, which lowers it by 0.10 eV in r²SCAN, and it wasn't relaxed in that state.", "r²SCAN": -1.38, "PBEsol": -0.95, "RPBE": -1.04}, {"member": "the Si interstitial", "note": "In the perfect crystal its lowest form is Si on Co and what that has displaced, which in r²SCAN is 0.97 eV under the lowest listed one with no antisite. For the Si interstitial, in the perfect crystal: its lowest form has an atom on another element's site, and might come apart.", "r²SCAN": -3.16, "PBEsol": -2.64, "RPBE": -2.89}, {"member": "the Co interstitial", "r²SCAN": -0.76, "PBEsol": -0.6, "RPBE": -0.78}], "agreement": {"margin": 0.05, "all methods": {"on_each_member's_sign": {"agree": 5, "disagree": 0}, "on_each_pair's_order": {"agree": 9, "disagree": 0, "too_close_to_tell": 1}}, "PBEsol against r²SCAN": {"on_each_member's_sign": {"agree": 5, "disagree": 0}, "on_each_pair's_order": {"agree": 9, "disagree": 0, "too_close_to_tell": 1}, "mean_difference": 0.278, "mean_absolute_difference_as_percent_of_the_mean_size": 20.6, "mean_absolute_difference_in_changes_between_members_as_percent_of_their_mean_size": 18.4}, "RPBE against r²SCAN": {"on_each_member's_sign": {"agree": 5, "disagree": 0}, "on_each_pair's_order": {"agree": 9, "disagree": 0, "too_close_to_tell": 1}, "mean_difference": 0.158, "mean_absolute_difference_as_percent_of_the_mean_size": 12.3, "mean_absolute_difference_in_changes_between_members_as_percent_of_their_mean_size": 15.1}}}]}